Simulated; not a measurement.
{"formula": "Fr2PbBi2", "space_group": "C2/m", "property": "orbital make-up of the electronic states", "method": {"name": "r²SCAN+rVV10, with Löwdin's projections of the states", "program": "our DFT code", "known_error": "In our tests on 61 crystals, our DFT code and VASP agreed within 0.05 eV on a centre and 1 point on a share nine times in ten, but another choice of orbitals often changes a share by 10 to 60% of itself, and typically moves a centre by 0.1 eV, or by 0.3 for an early metal's d and 0.7 for a metal's p."}, "notes": ["Our DFT code projects the states on free atoms' orbitals, made orthogonal by Löwdin's method, and our own script averages over energy, so counts and shares are approximate.", "A shell's centre is the mean energy of the middle 80% of its filled states, over all its element's atoms, and its marks are the means around their 10% and 90% points. Its count includes its share of the bonds, so a formally empty shell has one too.", "Energies are from the Fermi level, and states are counted down to −17 eV. A shell may have gaps between its marks, so its centre is a mean and needn't be a level. Weight in a distant band can pull a mark far out, and the centre too.", "Densities of states are of both spins, and are converged to about 5%, except beside narrow peaks and in dips. Those at the Fermi level are averaged over about 0.1 eV, so beside a steep edge they take in its tail.", "The empty d shell of Fr isn't projected on, though those of Ca, Sr and Ba are. So the other atoms' figures take in part of that weight, and can read up to about a fifth higher than they would beside one of those three.", "The rest of the states lies in shells that aren't named, such as most elements' outer s, or in no orbital, as between the atoms. Most metals' empty p shells aren't projected on, so their neighbours' counts and shares take in part of that weight.", "These states are calculated without spin–orbit coupling, which would split Bi 6p and Pb 6p.", "The remaining notes are on the crystal's structure and ground state.", "Nearly all the compounds of Fr from which the hull is built are copies of like elements' compounds, so a missing competing phase is likelier than usual."], "caution": "The crystal's structure or ground state is in some doubt; see the notes after the results.", "values": {"filled_shells": {"Pb 6s": {"electrons_per_atom": 1.8, "centre_eV": -8.45, "lower_mark_eV": -10.8, "upper_mark_eV": -5.2}, "Pb 6p": {"electrons_per_atom": 2.4, "centre_eV": -2.35, "lower_mark_eV": null, "upper_mark_eV": -0.8}, "Bi 6s": {"electrons_per_atom": 1.8, "centre_eV": -10.62, "lower_mark_eV": -11.8, "upper_mark_eV": -7.7}, "Bi 6p": {"electrons_per_atom": 3.7, "centre_eV": -1.86, "lower_mark_eV": -5.1, "upper_mark_eV": -0.6}}, "states_at_the_fermi_level_per_eV_per_atom": 0.055, "mean_states_per_eV_per_atom_in_ranges_from_the_fermi_level": {"−1.5 to 0 eV": 0.52, "−0.3 to 0 eV": 0.12, "0 to 0.3 eV": 0.34, "0 to 1.5 eV": 0.47}, "shares_at_the_fermi_level_percent": {"Bi 6p": 61, "Pb 6p": 15, "Pb 6s": 5, "Bi 6s": 4, "the rest": 15}, "states_at_the_fermi_level_per_eV_per_atom_of_its_element": {"Pb 6s": 0.014, "Pb 6p": 0.042, "Bi 6s": 0.006, "Bi 6p": 0.083}}, "structure": {"cell": {"a": 13.42, "b": 6.15, "c": 12.878, "beta": 122.23}, "sites": [["Fr", "4i", 0.0231, 0, 0.1947], ["Fr", "4i", 0.1833, 0, 0.6028], ["Pb", "4i", 0.2775, 0, 0.1341], ["Bi", "4i", 0.3651, 0, 0.9526], ["Bi", "4i", 0.4858, 0, 0.6106]], "relaxed_in": "r²SCAN+rVV10", "starting_structure": "a guess, made by putting other elements into another crystal's structure, with its cell estimated from like compounds, by learned potentials and a fit to DFT's volumes"}, "ground_state": {"method": "r²SCAN+rVV10", "program": "our DFT code", "energy_above_hull_meV_per_atom": 35, "magnetic_order": "none"}, "notes_on_the_results": {"notes": ["Part of Pb 6p lies far down, among the s bands, which pull its lower mark down to −7.8 eV, so that isn't given as a value.", "Within 1.5 eV of the Fermi level the density of states, per eV and atom and averaged over about 0.1 eV, is highest (0.98) at +1.45 eV. Within 1.5 eV of the Fermi level it is lowest (0.052) at −0.05 eV.", "The remaining notes are on the crystal's structure and ground state.", "The ground state's bands, in r²SCAN+rVV10, touch or overlap only slightly, and that functional can close a real gap.", "Spin–orbit coupling takes the ground state's density of states at the Fermi level from 0.06 to 0.11 per eV per atom."]}, "run_times": {"this_property": ["Our DFT code, r²SCAN+rVV10 single point with density of states (10 atoms, 7×7×7 k-mesh, 12×12×12 k-mesh for the density of states): 4.5 min on 16 vCPUs (Intel Xeon)."]}}